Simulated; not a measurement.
{"series": "Local modes of Ga_Al–N_i in wurtzite AlN, by charge", "what_changes": "the charge", "about": "These values are gathered from the members' own records, and the series may have further members that aren't given here. A pair of members is compared in the methods that have both. The methods disagree on it if two put it in opposite orders, each by more than any stated margin, and it's otherwise too close to tell if one is within that margin. Signs are counted likewise. A percentage is null where the mean size is within the margin. Agreement between methods doesn't show that they're right.", "quantities": [{"quantity": "the harmonic wavenumber of the highest local vibrational mode of the defect's light atoms and their neighbours, in cm⁻¹", "methods_and_checks": ["Plane-wave PAW DFT in VASP, by finite displacements, in cells of 64 to 224 sites. Each method relaxes the defect itself, on one fixed lattice. A mode counts as local only outside the host's phonon bands, so a defect with none may still vibrate faster than one whose mode lies in a gap between them. Another method's value is for the mode that is highest in r²SCAN, though it may not be that method's own highest. It's r²SCAN's value times their ratio, which may be from a smaller cell or fewer k-points. A small v is a vacancy. For modes of heavier atoms, r²SCAN passed a check against 45 measured lines in semiconductors, with none in an oxide. It found no mode for one. Its harmonic values of the rest were 2.0% off on average and 9% at worst, and its changes between defects in one host were 8% off, with the right sign in 269 of the 270 that were over 3%. HSE06 was about 2% off, and PBEsol and RPBE 3 to 4% too low."], "members": [{"member": "-3", "note": "In r²SCAN it lies 7% above the host's phonon bands. The light atom with the largest share is N (26%), which is nearest to Al at 1.79 Å and Al at 1.98 Å. The defect has another mode, which lies higher and above the bands, but has no value here.", "r²SCAN": 964.0, "HSE06": 963.0, "PBEsol": 936.0, "RPBE": 946.0}, {"member": "+1", "note": "In r²SCAN it lies 68% above the host's phonon bands. The light atom with the largest share is N (51%), which is nearest to N at 1.27 Å and Al at 1.89 Å.", "r²SCAN": 1512.0, "HSE06": 1590.0, "PBEsol": 1497.0, "RPBE": 1480.0}, {"member": "+3", "note": "In r²SCAN it lies 139% above the host's phonon bands. The light atom with the largest share is N (48%), which is nearest to N at 1.13 Å and Al at 2.27 Å. Its form may be metastable in r²SCAN.", "r²SCAN": 2147.0, "HSE06": 2335.0, "PBEsol": 2044.0, "RPBE": 2035.0}], "agreement": {"margin": 10.0, "all methods": {"on_each_member's_sign": {"agree": 3, "disagree": 0}, "on_each_pair's_order": {"agree": 3, "disagree": 0}}, "HSE06 against r²SCAN": {"on_each_member's_sign": {"agree": 3, "disagree": 0}, "on_each_pair's_order": {"agree": 3, "disagree": 0}, "mean_difference": 88.3, "mean_absolute_difference_as_percent_of_the_mean_size": 5.8, "mean_absolute_difference_in_changes_between_members_as_percent_of_their_mean_size": 16.0}, "PBEsol against r²SCAN": {"on_each_member's_sign": {"agree": 3, "disagree": 0}, "on_each_pair's_order": {"agree": 3, "disagree": 0}, "mean_difference": -48.7, "mean_absolute_difference_as_percent_of_the_mean_size": 3.2, "mean_absolute_difference_in_changes_between_members_as_percent_of_their_mean_size": 7.4}, "RPBE against r²SCAN": {"on_each_member's_sign": {"agree": 3, "disagree": 0}, "on_each_pair's_order": {"agree": 3, "disagree": 0}, "mean_difference": -54.0, "mean_absolute_difference_as_percent_of_the_mean_size": 3.5, "mean_absolute_difference_in_changes_between_members_as_percent_of_their_mean_size": 7.9}}}]}